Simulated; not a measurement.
{"capacitor": "A film of polar (Pca2₁) Hf₀.₅Zr₀.₅O₂ (111), 6 cation planes thick, at the polar bulk's lattice, between Ru(0001) electrodes, polarised upwards, with one O vacancy just above cation plane 4 (by its place in the cubic fluorite), on a site that is threefold in the bulk", "model": "It's a periodic stack at 0 K, which starts as one domain with abrupt, coherent interfaces, though the search may move their outermost anions. One slab of the electrode joins the film's top to the next image's bottom, which shorts the capacitor. The cell's area is 45.3 Å², each plane has 4 of the film's cations, and the electrodes are strained onto it. The alloy is one ordered arrangement, with the same composition in every layer, so its gap can differ from a random alloy's. Unless a change is named, the film starts stoichiometric, with each face ending in a whole plane of O, one for each outermost cation. Its polar axis is at about 55° to its normal. Polarisation is counted from the cubic fluorite's, with every O kept between its two planes of cations.", "method": "Plane-wave PAW DFT in VASP 6.6.1 at 520 eV, with 4 irreducible k-points, Gaussian smearing of 0.15 eV and no spin. For each face the learned potential PET-MAD proposed structures, from a basin-hopping search of the registry and the outermost atoms' places, at one orientation of the electrode. Where it found several low ones, they were ranked by three DFT steps each, in a film of 4 cation planes whose middle was held as in the bulk. The whole stack's atoms and its third cell vector were then relaxed in r²SCAN+rVV10, with PET-MAD proposing the steps. Every other method is a single point on that structure. In that relaxed stack PET-MAD tried 2 anions to take. After three DFT steps its best starts had 0.00 eV and 0.02 eV (from the unrelaxed site) over the one that was relaxed in r²SCAN+rVV10, as a neutral cell. The defect repeats every 45 Å² (2.2×10¹⁴ cm⁻²), with its nearest image 7.1 Å away. A defect can trade electrons with the electrodes, and a charged one is then a sheet of charge, which can cost more than a dilute one would. The O goes to O₂ at 0 K, with no zero-point energy or correction of the molecule's binding. Where atoms took each other's sites, the defect is given where it ended. The emptied site is carried with the cation planes beside it. The bands' shifts are those of the electrostatic potential at the cations. A barrier is the distance from the Fermi level to the film's band edge, extrapolated to its outermost cations along the straight line of the electrostatic potential at its middle's atoms, whose slope is the field. In a polar (001) fluorite that line is fitted with a tail from each face, which falls to 31% a plane, so its field is the one that the middle would have without the faces' distortions. r²SCAN+rVV10's edges are those of a crystal that repeats the film's middle, on a Γ-centred mesh and without spin–orbit coupling. A layer's offset is null where it lacks a fifth or more of the bulk's anions.", "known_errors": "These energies have no measured values to be checked against. Faces of nearly the same energy can have very different barriers, and the search can miss a lower one. Between HfO₂, Hf₀.₅Zr₀.₅O₂ and ZrO₂ on one electrode, beyond the usual shift between those films, 30% of the barriers differed by over 0.25 eV (14% of their mean), and the worst by 2.5 eV, which can reverse the change on switching. So such a difference may come from the face that was found, and not from the film or electrode.", "numerical_checks": "The relaxation took 12 DFT points, and left a largest force of 0.030 eV/Å. A single point with spin, repeated with a tighter tolerance as it hadn't settled, ended with moments of up to 0.13 µB, on Zr, and an energy 0.332 eV a cell lower.", "the_film's_bulk": {"lattice": "stress-free", "atoms_in_its_cell": 12, "that_cell's_r²SCAN+rVV10_edges_A": [5.245, 5.035, 5.057], "angles_deg": [90.0, 90.0, 90.0], "gaps_eV": {"r²SCAN+rVV10": 4.59, "PBEsol": 4.03, "LDA": 3.97, "RPBE": 4.14, "TASK": 5.33, "HSE06": 5.75}, "the_polar_phase's_r²SCAN+rVV10_polarisation_across_the_film_uC_per_cm2": 31.9, "its_PBEsol_optical_permittivity": 5.31}, "the_electrodes": {"crystal": "hcp Ru", "face": "Ru(0001)", "r²SCAN+rVV10_bulk_a_b_c_A": [2.699, 2.699, 4.255], "principal_strains_to_fit_the_film_percent": [2.6, -0.1], "atomic_planes": 6, "atoms_in_its_first_plane": {"Ru": 7}}, "energy_to_make_it_eV": {"r²SCAN+rVV10": 6.64, "PBEsol": 6.05, "LDA": 6.5, "RPBE": 5.6, "the_methods_agree_in_sign": "yes", "PBEsol_on_a_finer_k-mesh": 6.05, "r²SCAN+rVV10_with_spin": 6.31}, "without_the_defect": {"outcome": "It stays polar, with 109% of the bulk's polarisation across its middle.", "r²SCAN+rVV10_barriers_at_the_bottom_and_top_eV": {"for_electrons": [1.82, 2.02], "for_holes": [2.77, 2.56]}, "r²SCAN+rVV10_upward_field_MV_per_cm": 1.4}, "r²SCAN+rVV10_surroundings": {"the_emptied_site": {"height_above_the_bottom_cation_plane_A": 9.87, "its_nearest_atoms_before_A": "Zr 2.04; Hf 2.13; Zr 2.16; O 2.51; O 2.73; O 2.75; O 2.79; O 2.81", "and_after_A": "Zr 2.11; Hf 2.21; Zr 2.27; O 2.36; O 2.65; O 2.69; O 2.75; O 2.75"}, "electrons_that_the_electrode's_own_atoms_gain_at_the_bottom_and_top_by_Bader": [0.1, 0.19], "cation_planes_from_the_bottom": {"height_A": [0.0, 2.97, 5.92, 8.88, 11.87, 14.8], "cations'_offset_above_their_layer's_anions_A": [0.12, 0.15, 0.15, 0.16, 0.25, 0.31], "that_offset_in_the_bulk_A": [0.17, 0.17, 0.17, 0.17, 0.17, 0.17], "states_at_the_Fermi_level_per_eV_and_cation": [0.093, 0.0065, 0.018, 0.36, 0.15, 0.14], "cations'_mean_Bader_charge_e": [2.56, 2.67, 2.67, 2.53, 2.63, 2.48], "that_offset_without_the_defect_A": [0.16, 0.19, 0.18, 0.18, 0.18, 0.23], "the_defect's_shift_of_the_bands_against_the_Fermi_level_eV": [-0.08, -0.2, -0.36, -0.39, -0.28, -0.05]}}, "r²SCAN+rVV10_structure": {"formula": "O47Hf12Zr12Ru42", "cell_A": [[-3.486, 6.227, 0.0], [-7.27, 0.0, 0.0], [1.707, 1.435, 30.813]], "only_these_atoms_are_printed": "those within 4.5 Å of the defect", "the_emptied_site_x_y_z_A": [-6.7, 3.13, 9.87], "atoms_x_y_z_A": "Hf -7.00 4.15 5.78; Hf -5.15 1.27 6.08; O -5.21 3.35 6.81; O -7.54 4.60 7.71; O -8.02 1.80 8.01; O -3.06 4.25 8.07; O -5.35 1.27 8.25; O -5.17 5.43 8.66; Hf -7.03 0.08 8.77; Zr -3.51 0.10 8.87; Zr -4.84 3.30 8.89; Hf -8.71 3.40 9.00; O -3.15 2.13 9.44; O -8.74 5.45 9.78; O -0.34 0.58 10.62; O -4.29 3.90 10.81; O -3.03 0.09 11.00; O -8.71 3.29 11.09; O -5.17 1.31 11.55; Hf -3.23 2.15 11.65; Zr -7.00 2.16 11.90; Zr -8.33 5.38 11.91; Hf -4.85 5.46 12.05; O -6.57 4.19 12.41; O -1.52 1.32 12.74; O -3.94 2.82 13.37; O -6.57 2.15 13.95"}, "notes_on_the_results": {"doubts": ["Spin moves one of its differences of energy by 0.33 eV a cell (by 5%), as is shown beside it."]}, "run_times": ["r²SCAN+rVV10 relaxation of the film's bulk crystal in VASP (12 atoms): 830 s on 32 vCPUs (AMD EPYC).", "r²SCAN+rVV10, PBEsol, LDA, RPBE, TASK band edges of the film's bulk crystal in VASP (12 atoms): 117 s on 32 vCPUs (AMD EPYC).", "HSE06 band edges of the film's bulk crystal in VASP (12 atoms): 3,415 s on 32 vCPUs (AMD EPYC).", "r²SCAN+rVV10 Berry phases and PBEsol optical permittivity of the film's bulk crystal in VASP (12 atoms): 938 s on 32 vCPUs (AMD EPYC).", "r²SCAN+rVV10 relaxation of an electrode's bulk crystal in VASP (2 atoms): 217 s on 16 vCPUs (AMD EPYC).", "r²SCAN+rVV10 relaxation and single points of a molecule in VASP (2 atoms): 313 s on 16 vCPUs (AMD EPYC).", "search for an interface's structure with the learned potential PET-MAD, 2 runs (78 atoms): 348 to 415 s each on 32 vCPUs (AMD EPYC).", "first relaxation of a capacitor with the learned potential PET-MAD, 5 runs (90 to 114 atoms): 17 to 27 s each on 8 vCPUs (AMD EPYC, Intel Xeon).", "r²SCAN+rVV10 relaxation of a capacitor in VASP, with steps from PET-MAD, 8 runs (90 to 114 atoms): 1,007 to 4,136 s each on 32 vCPUs (AMD EPYC, Intel Xeon).", "search for a defect's site with the learned potential PET-MAD (114 atoms): 113 s on 32 vCPUs (AMD EPYC).", "r²SCAN+rVV10 single point of a capacitor in VASP, with Bader charges by critic2, 2 runs (113 to 114 atoms): 701 to 844 s each on 32 vCPUs (AMD EPYC, Intel Xeon).", "PBEsol, LDA, RPBE single points of a capacitor in VASP, 2 runs (113 to 114 atoms): 815 to 1,395 s each on 32 vCPUs (AMD EPYC).", "PBEsol single point of a capacitor in VASP, 2 runs (113 to 114 atoms): 704 to 1,480 s each on 32 vCPUs (AMD EPYC).", "r²SCAN+rVV10 single point of a capacitor with spin in VASP, 2 runs (113 to 114 atoms): 1,820 to 8,753 s each on 32 vCPUs (Intel Xeon).", "tighter r²SCAN+rVV10 single point of a capacitor with spin in VASP (113 atoms): 9,703 s on 32 vCPUs (AMD EPYC).", "TASK single point of a capacitor in VASP (114 atoms): 727 s on 32 vCPUs (Intel Xeon).", "r²SCAN+rVV10 band edges and Berry phase of a crystal that repeats the film's middle in VASP (12 atoms): 73 s on 32 vCPUs (AMD EPYC)."]}